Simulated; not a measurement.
{"formula": "MgCu2P4", "space_group": "Fddd", "property": "band gap", "method": {"name": "HSE06, without phonons or spin–orbit coupling, but for the values that name the coupling", "program": "dft", "known_error": "In our tests on 80 compounds of Cu or Ag, HSE06 missed the measured gap by 0.35 eV on average, and was usually too narrow."}, "notes": ["HSE06's band edges were sought on its k-mesh, at points where the ground state's bands lie at or near their edges, and where its own levels pointed to a narrower gap. So a place that symmetry doesn't fix is usually taken from those bands, and is only rough.", "Coordinates of k are in the reciprocal axes of the conventional cell."], "structure": {"origin_choice": 2, "cell": {"a": 4.511, "b": 10.222, "c": 20.12}, "sites": [["Mg", "8a", 0.125, 0.125, 0.125], ["Cu", "16g", 0.125, 0.125, 0.4972], ["P", "32h", 0.0159, 0.2876, 0.5761]], "relaxed_in": "r²SCAN", "starting_structure": "a guess, made by putting other elements into another crystal's structure, and relaxing or resizing it with learned potentials"}, "values": {"band_gap_eV": 0.67, "gap_type": "indirect", "valence_top_at": "near k = (0.48, 0, 0)", "conduction_bottom_at": "near k = (0.01, 0.85, 0)", "least_direct_gap_eV": 0.92, "least_direct_gap_at": "near k = (0, 0.89, 0)", "band_gap_with_spin_orbit_eV": 0.67}, "ground_state": {"method": "r²SCAN", "program": "dft", "energy_above_hull_meV_per_atom": 70, "band_gap_eV": 0.24, "magnetic_order": "none"}, "notes_on_the_results": {"notes": ["Spin–orbit coupling doesn't change the gap in r²SCAN on this structure, and so is taken not to change HSE06's."]}, "run_times": {"this_property": ["HSE06 single point with band energies, 3 runs (14 atoms, 96 k-points): from 32 s (bands at 3 k-points) to 50 s (bands at 14 k-points) on 16 vCPUs (Intel Xeon), summing to 2.2 min.", "r²SCAN+SOC single point with band energies (14 atoms, 80 k-points, with a search for the band edges over many further k-points): 18 s on 16 vCPUs (Intel Xeon).", "Together these used 39 vCPU-minutes.", "Of these, the runs added for a study of the band edges with spin–orbit coupling (methods run: r²SCAN+SOC) used 4.8 vCPU-minutes.", "A calculation may also rest on runs that weren't added for it."]}}